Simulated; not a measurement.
{"material": "P2₁/c Mg₃P₂O₈(011) on P6₃/mmc K₃P(10-10)", "family": "junctions of semiconductors and insulators", "design": {"substrate": "K3P", "film": "Mg3P2O8", "fit": 1}, "method": "One abrupt interface between two stoichiometric slabs in vacuum, at 0 K, with the film strained to the substrate. Indices are on the axes of each space group's standard setting. Each crystal was relaxed beforehand in r²SCAN+rVV10 in VASP. The learned potential PET-MAD ranked its faces and endings, and with D3 chose the arrangement, and but for magnetic metals and some other magnets set the film's thinning and inner displacements and each slab's far face, which DFT holds as they are. r²SCAN+rVV10 in our DFT code (PAW, 480 eV, dipole correction) relaxed up to 6 Å on each side of the interface, and the same atoms of each slab alone, for up to three pairs of endings. The values are those of the pair with the highest work of separation less the cost of its two cuts, which is the potential's less what the bare slabs gain in DFT. Band edges are those of the unstrained bulk crystals in HSE06, plus any spin–orbit shift from r²SCAN in VASP, lined up by the atoms' potentials in each slab's middle, and followed to the interface along any field there.", "check_against_measurements": {"summary": "The valence offsets were compared with published measurements on 103 pairs, whatever face was measured, and the conduction offsets on 40, many of them derived from measured gaps. They were 0.91 and 0.93 eV off (root mean square). Half of the valence offsets were within 0.38 eV, but 19 missed by over 1 eV, and the worst by 3.9 eV. Sorted afterwards, those with a face that is said to be made neutral by a partly filled plane, or with a warning of a field, did no better than predicting no change, and those with a gap of over 6 eV were about 1.2 eV off. The work and the dipole are unchecked. About a fifth of the library was added after this comparison: most of its magnets, ordered alloys and semimetals, every crystal of over 24 atoms, and those with Pr, Nd or a noble gas.", "properties": {"valence offset": {"bar": "missed, with a mean error in a change of 0.92 eV, against a bar of 0.35 and 1.76 for predicting no change", "least_change_taken_as_resolved": "0.95 eV"}, "conduction offset": {"bar": "missed, with a mean error in a change of 0.70 eV, against a bar of 0.35 and 1.42 for predicting no change", "least_change_taken_as_resolved": "0.95 eV"}}}, "warnings": ["Only those faces of Mg₃P₂O₈ that have small cells were tried, so it may have one of lower energy.", "Nothing tests how far the two crystals would react in time, or whether this interface could be grown. Other faces, endings or oxygen contents can give very different values."], "caution": "Some of these results are doubtful; see the notes after them.", "substrate": {"formula": "K3P", "space_group": "P6_3/mmc", "lattice_lengths_A": [5.642, 5.642, 9.967], "face": "(10-10)", "cells_in_the_ending": 1, "outer_planes_before_relaxing": "K, K₂P at 1.6 Å (the cut goes through a plane of K₂, and leaves it partly filled, with K)", "on_the_relaxed_bare_face": "each element's outermost atom lies at a depth of 0.0 Å for K and 1.8 Å for P", "hse06_gap_eV": 0.87, "r2scan_rvv10_gap_without_spin_orbit_coupling_eV": 0.59, "spin_orbit_coupling_included": false, "bare_ionisation_energy_eV": 2.44, "bare_electron_affinity_eV": 1.57}, "film": {"formula": "Mg3P2O8", "space_group": "P2_1/c", "lattice_lengths_A": [5.07, 8.137, 8.786], "face": "(011)", "cells_in_the_ending": 1, "outer_planes_before_relaxing": "O, MgO at 1.0 Å, P at 1.3 Å, O₂ at 1.8 Å", "on_the_relaxed_bare_face": "each element's outermost atom lies at a depth of 0.0 Å for O, 0.9 Å for Mg and 1.2 Å for P", "note": "The lattice lengths are the unstrained crystal's, and the bare levels the strained film's.", "hse06_gap_eV": 7.24, "r2scan_rvv10_gap_without_spin_orbit_coupling_eV": 5.93, "spin_orbit_coupling_included": false, "bare_ionisation_energy_eV": 9.18, "bare_electron_affinity_eV": 1.94}, "fit": "2 cells of Mg₃P₂O₈(011) on 2 of K₃P(10-10), with [100] along [0001], in 112.5 Å² and 288 atoms; the film is strained by +3.0% and −2.8% in the plane and +0.2% along its normal", "values": {"valence_offset_eV": -6.34, "conduction_offset_eV": 0.03, "work_of_separation_J_per_m2": 0.54, "shortest_distance_across_A": 2.43, "interface_dipole_eV": 0.4, "alignment": "between types I and II, as the two conduction edges are nearly level"}, "standard_errors": {}, "definitions": {"valence_offset_eV": "The film's valence edge less the substrate's.", "conduction_offset_eV": "The film's conduction edge less the substrate's.", "work_of_separation_J_per_m2": "The energy to part the interface into two relaxed slabs, with the film still strained.", "shortest_distance_across_A": "The shortest distance between an atom of the substrate and one of the film.", "interface_dipole_eV": "How far joining raises the film's levels against the substrate's, from where a common vacuum level puts them."}, "search": ["the learned potential PET-MAD, with D3's dispersion, relaxed 32 placings, and has a work of separation of 0.75 J/m² for this one", "K₃P ends, before relaxing and in one cell of its face, in K, K₂P at 1.6 Å (the cut goes through a plane of K₂, and leaves it partly filled, with K)", "Mg₃P₂O₈ ends, before relaxing and in one cell of its face, in O, MgO at 1.0 Å, P at 1.3 Å, O₂ at 1.8 Å"], "other_endings": [], "bonding": "shortest distance across 2.43 Å (Mg–P, the film's atom first); contacts within 1.17 times their covalent radii and 0.7 Å of both atoms' shortest: Mg–P 0.9 per nm² at 2.43 Å, O–K 7.1 per nm² at 2.70–2.90 Å, P–K 1.8 per nm² at 3.25–3.26 Å, Mg–K 0.9 per nm² at 3.46 Å", "structure": {"cell_A": [[0.0, 9.967, 0.0], [-11.284, 0.0, 0.0], [0.0, 0.0, 61.44]], "symbols": "K K K P K K P K K K K P K K P K K K K P K K P K K K K P K K P K K K K P K K P K K K K P K K P K K K K P K K P K K K K P K K P K K K K P K K P K K K K P K K P K O Mg O P O O Mg O O O O P Mg Mg P O O O O Mg O O O P O Mg Mg O P O O O Mg O O O O P Mg Mg P O O O O Mg O O O P O Mg Mg O P O O O Mg O O O O P Mg Mg P O O O O Mg O O O P O Mg Mg O P O O O Mg O O O O P Mg Mg P O O O O Mg O O P O Mg O O Mg O P O O Mg O O O O P Mg Mg P O O O O Mg O O O P O Mg Mg O P O O O Mg O O O O P Mg Mg P O O O O Mg O O O P O Mg Mg O P O O O Mg O O O O P Mg Mg P O O O O Mg O O O P O Mg Mg O P O O O Mg O O O O P Mg Mg P O O O O Mg O O P O Mg O", "substrate_atoms": 80, "positions_from_the_learned_potential_A": [[-2.82, 7.48, 6.61], [-0.0, 4.24, 8.13], [-0.0, 0.74, 8.14], [-0.01, 7.47, 8.38], [-2.83, 5.77, 9.93], [-2.82, 9.18, 9.93], [-2.83, 2.49, 9.76], [-11.28, 7.47, 11.59], [-0.0, 2.49, 11.43], [-2.82, 4.18, 13.16], [-2.82, 0.81, 13.16], [-2.82, 7.48, 13.16], [-5.64, 5.79, 14.79], [-5.64, 9.16, 14.79], [-5.64, 2.49, 14.79], [-2.82, 7.48, 16.42], [-2.82, 2.49, 16.42], [-0.0, 4.18, 18.05], [-0.0, 0.81, 18.05], [-0.0, 7.48, 18.05], [-2.82, 5.79, 19.68], [-2.82, 9.16, 19.68], [-2.82, 2.49, 19.68], [-0.0, 7.48, 21.3], [-0.0, 2.49, 21.3], [-2.82, 4.18, 22.93], [-2.82, 0.81, 22.93], [-2.82, 7.48, 22.93], [-5.64, 5.79, 24.56], [-5.64, 9.16, 24.56], [-5.64, 2.49, 24.56], [-2.82, 8.1, 26.24], [-2.81, 2.94, 26.1], [-10.55, 4.98, 28.94], [-0.26, 1.32, 27.74], [-0.02, 7.9, 27.76], [-2.86, 5.73, 29.08], [-2.13, 9.24, 30.02], [-3.07, 2.4, 29.16], [-5.32, 2.25, 31.47], [-8.46, 7.48, 6.61], [-5.65, 4.24, 8.13], [-5.64, 0.74, 8.14], [-5.65, 7.47, 8.38], [-8.47, 5.77, 9.93], [-8.47, 9.18, 9.93], [-8.47, 2.49, 9.76], [-5.64, 7.47, 11.59], [-5.65, 2.49, 11.43], [-8.46, 4.18, 13.16], [-8.46, 0.81, 13.16], [-8.46, 7.48, 13.16], [-11.28, 5.79, 14.79], [-11.28, 9.16, 14.79], [-11.28, 2.49, 14.79], [-8.46, 7.48, 16.42], [-8.46, 2.49, 16.42], [-5.64, 4.18, 18.05], [-5.64, 0.81, 18.05], [-5.64, 7.48, 18.05], [-8.46, 5.79, 19.68], [-8.46, 9.16, 19.68], [-8.46, 2.49, 19.68], [-5.64, 7.48, 21.3], [-5.64, 2.49, 21.3], [-8.46, 4.18, 22.93], [-8.46, 0.81, 22.93], [-8.46, 7.48, 22.93], [-11.28, 5.79, 24.56], [-11.28, 9.16, 24.56], [-11.28, 2.49, 24.56], [-8.46, 7.35, 26.36], [-8.52, 2.37, 26.25], [-5.71, 3.9, 27.65], [-5.49, 0.5, 28.11], [-5.54, 7.24, 27.7], [-7.03, 5.77, 30.2], [-8.91, 9.48, 29.46], [-8.21, 2.73, 29.42], [-1.17, 2.47, 31.53], [-7.66, 3.77, 54.83], [-8.33, 7.17, 53.91], [-5.33, 4.23, 53.88], [-6.83, 4.27, 53.65], [-7.21, 5.73, 53.26], [-10.05, 6.84, 53.15], [-3.96, 3.79, 52.71], [-7.26, 3.33, 52.47], [-4.6, 6.99, 52.01], [-2.28, 2.72, 52.01], [-2.77, 5.22, 52.04], [-10.15, 6.83, 51.64], [-6.71, 6.66, 51.48], [-1.07, 4.21, 51.34], [-3.21, 6.59, 51.5], [-10.55, 3.26, 51.13], [-11.18, 5.81, 51.1], [-8.82, 6.39, 50.95], [-5.99, 5.08, 50.39], [-9.58, 4.69, 50.17], [-3.23, 6.52, 49.96], [-6.12, 2.66, 49.67], [-1.47, 4.04, 49.39], [-6.48, 4.09, 49.31], [-8.0, 4.15, 49.11], [-4.97, 6.24, 48.94], [-2.21, 7.37, 48.52], [-10.47, 4.51, 48.33], [-0.72, 4.53, 48.13], [-5.75, 4.59, 48.03], [-1.11, 5.96, 47.74], [-3.91, 7.1, 47.51], [-8.9, 3.91, 47.33], [-1.16, 3.53, 47.06], [-9.75, 7.23, 46.52], [-7.37, 2.81, 46.43], [-8.02, 5.36, 46.36], [-3.99, 7.12, 45.98], [-0.55, 6.95, 45.95], [-6.19, 4.45, 45.95], [-8.4, 6.77, 45.92], [-4.37, 3.55, 45.54], [-5.02, 6.1, 45.47], [-2.64, 6.67, 45.38], [-11.22, 5.38, 44.84], [-3.48, 4.99, 44.56], [-8.47, 6.79, 44.39], [-11.27, 2.96, 44.16], [-6.62, 4.31, 43.88], [-0.38, 4.37, 43.77], [-1.91, 4.4, 43.56], [-10.17, 6.52, 43.38], [-7.41, 2.66, 42.98], [-4.39, 4.78, 42.8], [-5.91, 4.81, 42.59], [-10.95, 4.87, 42.49], [-6.3, 6.23, 42.21], [-9.1, 7.37, 41.98], [-2.81, 4.19, 41.8], [-6.36, 3.81, 41.52], [-3.66, 7.5, 40.98], [-1.28, 3.08, 40.89], [-1.93, 5.64, 40.83], [-9.18, 7.4, 40.44], [-5.75, 7.22, 40.41], [-0.1, 4.73, 40.42], [-2.31, 7.05, 40.39], [-9.56, 3.83, 40.01], [-10.21, 6.38, 39.93], [-7.83, 6.94, 39.84], [-5.13, 5.65, 39.31], [-8.67, 5.27, 39.03], [-2.38, 7.07, 38.85], [-5.18, 3.23, 38.63], [-0.54, 4.59, 38.34], [-5.58, 4.65, 38.24], [-7.1, 4.68, 38.03], [-4.08, 6.8, 37.85], [-1.38, 2.96, 37.44], [-9.57, 4.96, 37.2], [-11.1, 5.1, 37.07], [-4.82, 5.14, 36.96], [-0.1, 6.57, 36.75], [-3.08, 2.6, 36.35], [-7.93, 4.49, 36.2], [-0.38, 4.19, 35.92], [-8.73, 2.83, 35.34], [-6.38, 3.39, 35.22], [-6.95, 5.94, 35.17], [-3.16, 2.55, 34.81], [-10.7, 2.6, 34.91], [-5.14, 4.98, 35.03], [-7.31, 7.35, 34.68], [-3.48, 3.98, 34.3], [-3.88, 6.51, 34.38], [-1.57, 7.24, 34.42], [-10.24, 5.83, 33.96], [-2.1, 5.34, 33.98], [-7.41, 7.32, 33.15], [-10.24, 3.46, 32.97], [-10.65, 4.93, 32.74], [-0.89, 4.96, 32.55], [-9.22, 7.05, 32.66], [-9.89, 5.58, 31.57], [-7.66, 8.75, 54.83], [-8.33, 2.18, 53.91], [-5.33, 9.21, 53.88], [-6.83, 9.26, 53.65], [-7.21, 0.74, 53.26], [-10.05, 1.86, 53.15], [-3.96, 8.78, 52.71], [-7.26, 8.31, 52.47], [-4.6, 2.01, 52.01], [-2.28, 7.7, 52.01], [-2.77, 0.24, 52.04], [-10.15, 1.85, 51.64], [-6.71, 1.68, 51.48], [-1.07, 9.2, 51.34], [-3.21, 1.6, 51.5], [-10.55, 8.24, 51.13], [-11.18, 0.82, 51.1], [-8.82, 1.41, 50.95], [-5.99, 0.1, 50.39], [-9.58, 9.68, 50.17], [-3.23, 1.54, 49.96], [-6.12, 7.64, 49.67], [-1.47, 9.02, 49.39], [-6.48, 9.08, 49.31], [-8.0, 9.14, 49.11], [-4.97, 1.26, 48.94], [-2.21, 2.39, 48.52], [-10.47, 9.49, 48.33], [-0.72, 9.52, 48.13], [-5.75, 9.58, 48.03], [-1.11, 0.97, 47.74], [-3.91, 2.11, 47.51], [-8.9, 8.9, 47.33], [-1.16, 8.52, 47.06], [-9.75, 2.24, 46.52], [-7.37, 7.79, 46.43], [-8.02, 0.38, 46.36], [-3.99, 2.14, 45.98], [-0.55, 1.96, 45.95], [-6.19, 9.44, 45.95], [-8.4, 1.79, 45.92], [-4.37, 8.53, 45.54], [-5.02, 1.12, 45.47], [-2.64, 1.68, 45.38], [-11.22, 0.39, 44.84], [-3.48, 0.01, 44.56], [-8.47, 1.81, 44.39], [-11.27, 7.94, 44.16], [-6.62, 9.3, 43.88], [-0.38, 9.36, 43.77], [-1.91, 9.38, 43.56], [-10.17, 1.54, 43.38], [-7.41, 7.65, 42.98], [-4.39, 9.77, 42.8], [-5.91, 9.79, 42.59], [-10.95, 9.85, 42.49], [-6.3, 1.25, 42.21], [-9.1, 2.39, 41.98], [-2.81, 9.17, 41.8], [-6.36, 8.79, 41.52], [-3.66, 2.52, 40.98], [-1.28, 8.07, 40.89], [-1.93, 0.65, 40.83], [-9.18, 2.41, 40.44], [-5.75, 2.24, 40.41], [-0.1, 9.71, 40.42], [-2.31, 2.06, 40.39], [-9.56, 8.81, 40.01], [-10.21, 1.4, 39.93], [-7.83, 1.96, 39.84], [-5.13, 0.67, 39.31], [-8.67, 0.29, 39.03], [-2.38, 2.08, 38.85], [-5.18, 8.22, 38.63], [-0.54, 9.57, 38.34], [-5.58, 9.63, 38.24], [-7.1, 9.66, 38.03], [-4.08, 1.81, 37.85], [-1.31, 7.92, 37.52], [-9.6, 0.0, 37.18], [-11.13, 0.15, 37.08], [-4.84, 0.17, 36.96], [-0.17, 1.6, 36.71], [-3.0, 7.63, 36.45], [-7.94, 9.51, 36.2], [-0.44, 9.18, 35.95], [-8.66, 7.81, 35.31], [-6.29, 8.38, 35.21], [-7.03, 0.95, 35.14], [-2.98, 7.63, 34.91], [-10.8, 7.52, 35.0], [-5.14, 0.02, 35.03], [-7.4, 2.37, 34.66], [-3.31, 9.05, 34.43], [-4.24, 1.61, 34.31], [-1.77, 2.13, 34.3], [-10.65, 0.79, 34.12], [-1.53, 0.16, 34.34], [-7.47, 2.4, 33.14], [-10.31, 8.49, 33.18], [-10.72, 9.95, 32.81], [-0.93, 9.89, 32.44], [-8.88, 2.36, 31.75], [-9.83, 0.56, 31.73]], "relaxed_positions_A": [[-2.82, 7.48, 6.61], [-0.0, 4.24, 8.13], [-0.0, 0.74, 8.14], [-0.01, 7.47, 8.38], [-2.83, 5.77, 9.93], [-2.82, 9.18, 9.93], [-2.83, 2.49, 9.76], [-11.28, 7.47, 11.59], [-0.0, 2.49, 11.43], [-2.82, 4.18, 13.16], [-2.82, 0.81, 13.16], [-2.82, 7.48, 13.16], [-5.64, 5.79, 14.79], [-5.64, 9.16, 14.79], [-5.64, 2.49, 14.79], [-2.82, 7.48, 16.42], [-2.82, 2.49, 16.42], [0.0, 4.18, 18.05], [0.0, 0.81, 18.05], [0.0, 7.48, 18.05], [-2.82, 5.79, 19.68], [-2.82, 9.16, 19.68], [-2.82, 2.49, 19.68], [0.0, 7.48, 21.3], [0.0, 2.49, 21.3], [-2.82, 4.18, 22.93], [-2.82, 0.81, 22.93], [-2.82, 7.48, 22.93], [-5.64, 5.79, 24.56], [-5.64, 9.16, 24.56], [-5.64, 2.49, 24.56], [-2.79, 7.92, 26.24], [-2.78, 2.83, 26.11], [-10.5, 4.96, 28.92], [-0.18, 1.34, 27.75], [-0.02, 7.93, 27.9], [-2.78, 5.78, 29.05], [-2.22, 9.27, 29.99], [-3.06, 2.54, 29.25], [-5.36, 2.2, 31.42], [-8.46, 7.48, 6.61], [-5.65, 4.24, 8.13], [-5.64, 0.74, 8.14], [-5.65, 7.47, 8.38], [-8.47, 5.77, 9.93], [-8.47, 9.18, 9.93], [-8.47, 2.49, 9.76], [-5.64, 7.47, 11.59], [-5.65, 2.49, 11.43], [-8.46, 4.18, 13.16], [-8.46, 0.81, 13.16], [-8.46, 7.48, 13.16], [-11.28, 5.79, 14.79], [-11.28, 9.16, 14.79], [-11.28, 2.49, 14.79], [-8.46, 7.48, 16.42], [-8.46, 2.49, 16.42], [-5.64, 4.18, 18.05], [-5.64, 0.81, 18.05], [-5.64, 7.48, 18.05], [-8.46, 5.79, 19.68], [-8.46, 9.16, 19.68], [-8.46, 2.49, 19.68], [-5.64, 7.48, 21.3], [-5.64, 2.49, 21.3], [-8.46, 4.18, 22.93], [-8.46, 0.81, 22.93], [-8.46, 7.48, 22.93], [-11.28, 5.79, 24.56], [-11.28, 9.16, 24.56], [-11.28, 2.49, 24.56], [-8.46, 7.38, 26.36], [-8.49, 2.45, 26.22], [-5.66, 3.99, 27.66], [-5.47, 0.64, 28.02], [-5.56, 7.35, 27.82], [-6.88, 5.74, 30.28], [-8.78, 9.48, 29.39], [-8.1, 2.71, 29.43], [-1.1, 2.43, 31.5], [-7.68, 3.74, 54.81], [-8.34, 7.14, 53.89], [-5.34, 4.2, 53.87], [-6.85, 4.25, 53.63], [-7.22, 5.7, 53.25], [-10.07, 6.82, 53.13], [-3.97, 3.77, 52.69], [-7.27, 3.3, 52.45], [-4.61, 6.96, 51.99], [-2.29, 2.69, 51.99], [-2.78, 5.19, 52.02], [-10.16, 6.81, 51.62], [-6.72, 6.64, 51.46], [-1.08, 4.19, 51.32], [-3.22, 6.56, 51.49], [-10.56, 3.23, 51.12], [-11.19, 5.78, 51.08], [-8.83, 6.36, 50.94], [-6.0, 5.05, 50.37], [-9.59, 4.67, 50.15], [-3.24, 6.49, 49.94], [-6.13, 2.63, 49.65], [-1.48, 4.01, 49.37], [-6.49, 4.07, 49.29], [-8.02, 4.13, 49.09], [-4.98, 6.21, 48.92], [-2.22, 7.34, 48.5], [-10.49, 4.48, 48.32], [-0.73, 4.51, 48.11], [-5.76, 4.57, 48.01], [-1.12, 5.93, 47.72], [-3.92, 7.07, 47.49], [-8.91, 3.89, 47.32], [-1.18, 3.51, 47.04], [-9.76, 7.2, 46.5], [-7.38, 2.78, 46.41], [-8.03, 5.33, 46.34], [-4.0, 7.09, 45.96], [-0.56, 6.92, 45.93], [-6.2, 4.43, 45.93], [-8.41, 6.74, 45.9], [-4.38, 3.52, 45.53], [-5.03, 6.08, 45.45], [-2.65, 6.64, 45.36], [-11.23, 5.35, 44.82], [-3.49, 4.97, 44.55], [-8.48, 6.76, 44.37], [-11.28, 2.93, 44.14], [-6.64, 4.29, 43.86], [-0.4, 4.35, 43.75], [-1.92, 4.37, 43.55], [-10.18, 6.5, 43.36], [-7.42, 2.64, 42.96], [-4.4, 4.76, 42.78], [-5.92, 4.78, 42.58], [-10.96, 4.84, 42.47], [-6.32, 6.2, 42.19], [-9.11, 7.35, 41.96], [-2.83, 4.16, 41.78], [-6.37, 3.78, 41.5], [-3.67, 7.48, 40.97], [-1.29, 3.06, 40.87], [-1.94, 5.61, 40.81], [-9.19, 7.37, 40.42], [-5.76, 7.2, 40.4], [-0.11, 4.7, 40.4], [-2.32, 7.02, 40.37], [-9.57, 3.8, 39.99], [-10.22, 6.35, 39.92], [-7.84, 6.92, 39.82], [-5.14, 5.63, 39.29], [-8.69, 5.24, 39.01], [-2.4, 7.04, 38.83], [-5.19, 3.2, 38.61], [-0.55, 4.56, 38.32], [-5.59, 4.62, 38.22], [-7.11, 4.65, 38.01], [-4.1, 6.77, 37.83], [-1.39, 2.95, 37.36], [-9.56, 4.99, 37.24], [-11.09, 5.06, 37.05], [-4.84, 5.12, 36.96], [-0.14, 6.52, 36.7], [-3.1, 2.62, 36.36], [-7.97, 4.52, 36.15], [-0.29, 4.1, 35.95], [-8.76, 2.82, 35.38], [-6.42, 3.43, 35.23], [-6.98, 5.97, 35.21], [-3.19, 2.58, 34.8], [-10.71, 2.58, 34.84], [-5.19, 5.0, 34.99], [-7.4, 7.35, 34.67], [-3.5, 4.02, 34.31], [-4.01, 6.58, 34.29], [-1.64, 7.17, 34.33], [-10.19, 5.81, 33.91], [-2.39, 5.44, 33.51], [-7.52, 7.29, 33.16], [-10.24, 3.42, 33.01], [-10.63, 4.89, 32.74], [-0.87, 4.92, 32.54], [-9.27, 7.08, 32.38], [-9.89, 5.45, 31.52], [-7.68, 8.72, 54.81], [-8.34, 2.15, 53.89], [-5.34, 9.18, 53.87], [-6.85, 9.23, 53.63], [-7.22, 0.72, 53.25], [-10.07, 1.83, 53.13], [-3.97, 8.75, 52.69], [-7.27, 8.28, 52.45], [-4.61, 1.98, 51.99], [-2.29, 7.68, 51.99], [-2.78, 0.21, 52.02], [-10.16, 1.82, 51.62], [-6.72, 1.65, 51.46], [-1.08, 9.17, 51.32], [-3.22, 1.58, 51.49], [-10.56, 8.21, 51.12], [-11.19, 0.8, 51.08], [-8.83, 1.38, 50.94], [-6.0, 0.07, 50.37], [-9.59, 9.65, 50.15], [-3.24, 1.51, 49.94], [-6.13, 7.61, 49.65], [-1.48, 9.0, 49.37], [-6.49, 9.05, 49.29], [-8.02, 9.11, 49.09], [-4.98, 1.23, 48.92], [-2.22, 2.36, 48.5], [-10.49, 9.46, 48.32], [-0.73, 9.49, 48.11], [-5.76, 9.55, 48.01], [-1.12, 0.94, 47.72], [-3.92, 2.09, 47.49], [-8.91, 8.87, 47.32], [-1.18, 8.49, 47.04], [-9.76, 2.22, 46.5], [-7.38, 7.76, 46.41], [-8.03, 0.35, 46.34], [-4.0, 2.11, 45.96], [-0.56, 1.94, 45.93], [-6.2, 9.41, 45.93], [-8.41, 1.76, 45.9], [-4.38, 8.51, 45.53], [-5.03, 1.09, 45.45], [-2.65, 1.66, 45.36], [-11.23, 0.37, 44.82], [-3.49, -0.02, 44.55], [-8.48, 1.78, 44.37], [-11.28, 7.91, 44.14], [-6.64, 9.27, 43.86], [-0.4, 9.33, 43.75], [-1.92, 9.36, 43.55], [-10.18, 1.51, 43.36], [-7.42, 7.62, 42.96], [-4.4, 9.74, 42.78], [-5.92, 9.77, 42.58], [-10.96, 9.83, 42.47], [-6.32, 1.22, 42.19], [-9.11, 2.36, 41.96], [-2.83, 9.15, 41.78], [-6.37, 8.77, 41.5], [-3.67, 2.49, 40.97], [-1.29, 8.04, 40.87], [-1.94, 0.63, 40.81], [-9.19, 2.39, 40.42], [-5.76, 2.21, 40.4], [-0.11, 9.69, 40.4], [-2.32, 2.04, 40.37], [-9.57, 8.78, 39.99], [-10.22, 1.37, 39.92], [-7.84, 1.93, 39.82], [-5.14, 0.64, 39.29], [-8.69, 0.26, 39.01], [-2.4, 2.06, 38.83], [-5.19, 8.19, 38.61], [-0.55, 9.55, 38.32], [-5.59, 9.61, 38.22], [-7.11, 9.63, 38.01], [-4.1, 1.79, 37.83], [-1.33, 7.88, 37.44], [-9.61, -0.01, 37.2], [-11.14, 0.11, 37.05], [-4.84, 0.12, 36.96], [-0.21, 1.54, 36.7], [-3.02, 7.54, 36.41], [-7.98, 9.49, 36.15], [-0.45, 9.11, 35.95], [-8.73, 7.79, 35.38], [-6.38, 8.41, 35.16], [-7.03, 0.98, 35.22], [-3.02, 7.61, 34.86], [-10.8, 7.44, 34.91], [-5.17, 0.02, 34.98], [-7.42, 2.37, 34.69], [-3.31, 9.07, 34.48], [-4.28, 1.63, 34.33], [-1.81, 2.13, 34.3], [-10.67, 0.76, 34.13], [-1.54, 0.16, 34.3], [-7.5, 2.35, 33.18], [-10.31, 8.47, 33.18], [-10.71, 9.92, 32.81], [-0.93, 9.87, 32.44], [-8.86, 2.35, 31.71], [-9.82, 0.56, 31.76]], "largest_force_eV_per_A": 0.075}, "notes_on_the_results": {"warnings": ["K₃P's bare levels, and so the dipole, are those of its partly filled plane, and may be far from a real surface's. So may the line-up, where the crystals hardly bond.", "The joined cell has rearranged, moving an atom of K in K₃P by 1.8 Å and an atom of Mg in Mg₃P₂O₈ by 1.4 Å, and another search could end elsewhere."]}, "run_times": ["structure search with the learned potential PET-MAD and D3 (288 atoms): 1,290 s on 16 vCPUs (AMD EPYC).", "r²SCAN+rVV10 potentials and edges of a bulk crystal in our DFT code, 2 runs (8 to 26 atoms): 7 s each on 16 vCPUs (AMD EPYC).", "HSE06 band edges of a bulk crystal in our DFT code, 2 runs (8 to 26 atoms): 8 to 28 s each on 16 vCPUs (AMD EPYC, Intel Xeon).", "r²SCAN+rVV10 relaxation of a slab in our DFT code, 3 runs (80 to 288 atoms): 66 to 2,267 s each on 16 vCPUs (Intel Xeon).", "r²SCAN+rVV10 single point of a slab in our DFT code, 3 runs (80 to 288 atoms): 106 to 714 s each on 16 vCPUs (Intel Xeon)."]}